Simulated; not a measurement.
{"series": "Mg in silicides, between the sites", "what_changes": "the host", "about": "These values are gathered from the members' own records, and the series may have further members that aren't given here. A pair of members is compared in the methods that have both. The methods disagree on it if two put it in opposite orders, each by more than any stated margin, and it's otherwise too close to tell if one is within that margin. Signs are counted likewise. A percentage is null where the mean size is within the margin. Agreement between methods doesn't show that they're right.", "quantities": [{"quantity": "the solution energy from the guest's element, in eV", "methods_and_checks": [{"for": ["C49 TiSi₂", "TiSi", "TiSi₂", "Ti₅Si₃", "CoSi₂", "NiSi", "NiSi₂", "Ni₂Si", "Ni₃Si", "ZrSi₂", "NbSi₂", "MoSi₂", "RhSi", "Pd₂Si", "TaSi₂", "WSi₂", "IrSi"], "about": "Calculated in the DFT code at 0 K, at r²SCAN's structures, which began from a learned potential's search. The other methods are single points. These solution energies haven't been checked against measurements."}, {"for": ["VSi₂", "CoSi"], "about": "The other methods are single points. These solution energies haven't been checked against measurements."}], "members": [{"member": "C49 TiSi₂", "note": "In its lowest form the guest has taken a host atom's site, and pushed that atom out.", "r²SCAN": 4.82, "PBEsol": 4.99, "RPBE": 4.63, "optB86b-vdW": 4.77}, {"member": "TiSi", "note": "In its lowest form the guest has taken a host atom's site, and pushed that atom out.", "r²SCAN": 5.7, "PBEsol": 5.55, "RPBE": 5.29, "optB86b-vdW": 5.42}, {"member": "TiSi₂", "note": "In its lowest form the guest has taken a host atom's site, and pushed that atom out.", "r²SCAN": 3.63, "PBEsol": 3.95, "RPBE": 3.6, "optB86b-vdW": 3.59}, {"member": "Ti₅Si₃", "r²SCAN": 2.86, "PBEsol": 2.66, "RPBE": 2.68, "optB86b-vdW": 2.58}, {"member": "VSi₂"}, {"member": "CoSi"}, {"member": "CoSi₂", "r²SCAN": 1.4, "PBEsol": 1.39, "RPBE": 1.41, "optB86b-vdW": 1.37}, {"member": "NiSi", "note": "In its lowest form the guest has taken a host atom's site, and pushed that atom out.", "r²SCAN": 3.01, "PBEsol": 3.01, "RPBE": 2.76, "optB86b-vdW": 2.8}, {"member": "NiSi₂", "r²SCAN": 3.02, "PBEsol": 2.65, "RPBE": 2.42, "optB86b-vdW": 2.45}, {"member": "Ni₂Si", "note": "In its lowest form the guest has taken a host atom's site, and pushed that atom out. Its own record lists a doubt.", "r²SCAN": 3.87, "PBEsol": 4.09, "RPBE": 3.42, "optB86b-vdW": 3.62}, {"member": "Ni₃Si", "note": "In its lowest form the guest has taken a host atom's site, and pushed that atom out.", "r²SCAN": 4.17, "PBEsol": 4.15, "RPBE": 3.51, "optB86b-vdW": 3.65}, {"member": "ZrSi₂", "r²SCAN": 3.25, "PBEsol": 3.44, "RPBE": 3.26, "optB86b-vdW": 3.24}, {"member": "NbSi₂", "note": "In its lowest form the guest has taken a host atom's site, and pushed that atom out.", "r²SCAN": 4.41, "PBEsol": 4.64, "RPBE": 4.42, "optB86b-vdW": 4.33}, {"member": "MoSi₂", "note": "In its lowest form the guest has taken a host atom's site, and pushed that atom out. Its own record lists a doubt.", "r²SCAN": 5.85, "PBEsol": 6.01, "RPBE": 5.69, "optB86b-vdW": 5.59}, {"member": "RhSi", "note": "In its lowest form the guest has taken a host atom's site, and pushed that atom out.", "r²SCAN": 2.81, "PBEsol": 3.02, "RPBE": 2.72, "optB86b-vdW": 2.75}, {"member": "Pd₂Si", "r²SCAN": -0.26, "PBEsol": -0.04, "RPBE": -0.32, "optB86b-vdW": -0.18}, {"member": "TaSi₂", "note": "In its lowest form the guest has taken a host atom's site, and pushed that atom out.", "r²SCAN": 5.23, "PBEsol": 5.34, "RPBE": 5.11, "optB86b-vdW": 5.03}, {"member": "WSi₂", "note": "In its lowest form the guest has taken a host atom's site, and pushed that atom out. Its own record lists a doubt.", "r²SCAN": 6.7, "PBEsol": 6.79, "RPBE": 6.53, "optB86b-vdW": 6.39}, {"member": "IrSi", "note": "In its lowest form the guest has taken a host atom's site, and pushed that atom out.", "r²SCAN": 1.59, "PBEsol": 1.84, "RPBE": 1.5, "optB86b-vdW": 1.48}]}, {"quantity": "the migration barrier as an interstitial, along the easiest direction, in eV", "methods_and_checks": [{"for": ["C49 TiSi₂", "TiSi", "TiSi₂", "Ti₅Si₃", "CoSi₂", "NiSi", "NiSi₂", "Ni₂Si", "Ni₃Si", "ZrSi₂", "NbSi₂", "MoSi₂", "RhSi", "TaSi₂", "WSi₂", "IrSi"], "about": "Calculated in the DFT code at 0 K, at r²SCAN's structures, which began from a learned potential's search. The other methods are single points. Interstitials' barriers in compounds haven't been checked against measurements."}, {"for": ["VSi₂", "CoSi"], "about": "The other methods are single points. Interstitials' barriers in compounds haven't been checked against measurements."}], "members": [{"member": "C49 TiSi₂", "note": "In its lowest form the guest has taken a host atom's site, and pushed that atom out.", "r²SCAN": 1.32, "PBEsol": 1.28, "RPBE": 1.17, "optB86b-vdW": 1.21}, {"member": "TiSi", "note": "In its lowest form the guest has taken a host atom's site, and pushed that atom out.", "r²SCAN": 1.69, "PBEsol": 1.64, "RPBE": 1.71, "optB86b-vdW": 1.61}, {"member": "TiSi₂", "note": "In its lowest form the guest has taken a host atom's site, and pushed that atom out.", "r²SCAN": 0.67, "PBEsol": 0.59, "RPBE": 0.59, "optB86b-vdW": 0.59}, {"member": "Ti₅Si₃", "r²SCAN": 0.97, "PBEsol": 1.0, "RPBE": 1.05, "optB86b-vdW": 0.99}, {"member": "VSi₂"}, {"member": "CoSi"}, {"member": "CoSi₂", "r²SCAN": 2.6, "PBEsol": 2.59, "RPBE": 2.36, "optB86b-vdW": 2.47}, {"member": "NiSi", "note": "In its lowest form the guest has taken a host atom's site, and pushed that atom out.", "r²SCAN": 1.71, "PBEsol": 1.68, "RPBE": 1.61, "optB86b-vdW": 1.63}, {"member": "NiSi₂", "r²SCAN": 2.04, "PBEsol": 1.86, "RPBE": 1.76, "optB86b-vdW": 1.85}, {"member": "Ni₂Si", "note": "In its lowest form the guest has taken a host atom's site, and pushed that atom out. Its own record lists a doubt.", "r²SCAN": 1.36, "PBEsol": 1.25, "RPBE": 1.23, "optB86b-vdW": 1.21}, {"member": "Ni₃Si", "note": "In its lowest form the guest has taken a host atom's site, and pushed that atom out.", "r²SCAN": 1.8, "PBEsol": 1.74, "RPBE": 1.62, "optB86b-vdW": 1.65}, {"member": "ZrSi₂", "r²SCAN": 1.24, "PBEsol": 1.12, "RPBE": 1.13, "optB86b-vdW": 1.24}, {"member": "NbSi₂", "note": "In its lowest form the guest has taken a host atom's site, and pushed that atom out.", "r²SCAN": 1.01, "PBEsol": 0.93, "RPBE": 0.93, "optB86b-vdW": 0.96}, {"member": "MoSi₂", "note": "In its lowest form the guest has taken a host atom's site, and pushed that atom out. Its own record lists a doubt.", "r²SCAN": 1.91, "PBEsol": 1.95, "RPBE": 1.85, "optB86b-vdW": 1.83}, {"member": "RhSi", "note": "In its lowest form the guest has taken a host atom's site, and pushed that atom out.", "r²SCAN": 0.68, "PBEsol": 0.67, "RPBE": 0.65, "optB86b-vdW": 0.55}, {"member": "TaSi₂", "note": "In its lowest form the guest has taken a host atom's site, and pushed that atom out.", "r²SCAN": 1.11, "PBEsol": 1.0, "RPBE": 0.99, "optB86b-vdW": 1.03}, {"member": "WSi₂", "note": "In its lowest form the guest has taken a host atom's site, and pushed that atom out. Its own record lists a doubt.", "r²SCAN": 2.51, "PBEsol": 2.56, "RPBE": 2.36, "optB86b-vdW": 2.41}, {"member": "IrSi", "note": "In its lowest form the guest has taken a host atom's site, and pushed that atom out.", "r²SCAN": 1.25, "PBEsol": 1.13, "RPBE": 1.24, "optB86b-vdW": 1.15}]}]}